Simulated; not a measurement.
{"material": "amorphous Ge₁₄Si₁₁Se₇₅", "family": "chalcogenide glasses", "design": {"Ge": 14, "As": 0, "Sb": 0, "Si": 11, "Ga": 0, "chalcogens": {"Se": 100}}, "nominal_atomic_percent": {"Ge": 14, "Si": 11, "Se": 75.0}, "method": "One small cell of this glass, which a learned potential quenched from the melt. r²SCAN-D3 in the DFT code relaxed the atoms without spin, in a cell whose volume the potential had set, and HSE06 was run on the result. A gap lies between a cell's highest filled and lowest empty levels at Γ. The gap without tail states leaves about four orbitals per hundred atoms out of each band. The formation energy is from the elements' crystals, with no correction. The quench is many orders of magnitude faster than any real melt's, and the glass has no hydrogen or pores, so a deposited film may be denser or lighter. This composition may crystallise or unmix when it is really melted. In tests r²SCAN-D3 lowered the potential's resting cells by 20 to 75 meV/atom, so the potential's structures are approximate.", "check_against_measurements": "None of these values has been checked against measurements.", "atoms_in_the_cell": {"Ge": 11, "Se": 60, "Si": 9}, "shows_crystalline_order": false, "formation_energy_ev_per_atom": -0.208, "r2scan_gap_ev": 1.511, "r2scan_gap_without_tail_states_ev": 1.975, "hse06_gap_ev": 2.145, "hse06_gap_without_tail_states_ev": 2.628, "relaxation": {"converged": true, "steps": 25, "energy_change_ev": -1.505, "largest_force_left_ev_per_angstrom": 0.048}, "structure_from_the_learned_potential": {"cubic_cell_side_angstrom": 13.862, "positions_angstrom": {"Ge": [[7.854, 8.82, 3.284], [7.471, 5.77, 1.192], [9.163, 3.564, 2.567], [7.597, 9.981, 13.726], [4.548, 10.061, 11.729], [8.293, 8.881, 6.902], [0.351, 0.702, 4.04], [10.874, 4.473, 8.501], [10.975, 13.197, 11.653], [7.736, 12.156, 5.597], [12.882, 2.057, 6.987]], "Se": [[2.572, 9.822, 7.366], [7.001, 3.464, 1.624], [8.738, 5.434, 7.95], [1.723, 7.815, 6.425], [11.5, 4.855, 10.781], [8.87, 13.523, 10.547], [9.013, 3.821, 4.947], [4.251, 4.217, 13.202], [7.732, 4.363, 11.775], [3.61, 8.269, 10.477], [5.342, 6.888, 6.533], [7.365, 1.913, 7.682], [9.206, 7.842, 4.979], [12.228, 7.669, 3.216], [10.826, 12.58, 0.076], [9.789, 5.686, 1.702], [3.454, 1.611, 7.503], [3.223, 5.675, 3.716], [9.152, 0.11, 4.892], [0.943, 5.406, 4.293], [12.182, 11.437, 10.594], [0.693, 10.403, 3.27], [2.514, 11.175, 12.229], [6.222, 7.131, 2.701], [2.435, 1.72, 3.529], [0.481, 12.778, 5.601], [5.656, 12.552, 6.781], [12.711, 10.322, 12.602], [12.346, 1.307, 11.55], [1.843, 2.447, 10.686], [0.014, 8.4, 11.811], [0.028, 0.005, 7.661], [2.443, 9.14, 2.341], [12.787, 9.58, 1.949], [3.136, 0.611, 13.778], [7.107, 12.304, 13.702], [5.918, 9.155, 6.958], [5.767, 11.567, 10.303], [9.001, 7.609, 8.829], [8.665, 9.799, 11.617], [4.679, 4.638, 9.513], [9.404, 0.529, 0.669], [12.547, 2.246, 4.654], [0.835, 10.376, 8.871], [0.329, 3.914, 7.745], [5.766, 1.736, 4.58], [13.764, 13.783, 1.84], [12.548, 5.502, 7.149], [7.092, 6.421, 12.782], [10.765, 2.152, 8.042], [5.467, 1.498, 10.844], [9.213, 11.039, 7.094], [0.897, 3.289, 0.365], [4.029, 9.383, 4.046], [5.406, 9.066, 13.742], [13.687, 6.056, 2.331], [7.039, 11.061, 3.578], [10.811, 1.991, 1.848], [9.235, 9.176, 1.353], [10.612, 2.886, 11.697]], "Si": [[3.587, 7.416, 5.149], [5.581, 3.712, 11.407], [2.604, 2.636, 12.862], [3.865, 2.501, 9.574], [1.597, 1.38, 1.422], [7.668, 11.839, 11.527], [5.526, 0.972, 6.731], [1.749, 9.544, 10.831], [7.876, 1.909, 5.448]]}}, "structure_relaxed_by_dft": {"cubic_cell_side_angstrom": 13.862, "positions_angstrom": {"Ge": [[7.737, 8.634, 2.93], [7.385, 5.557, 1.024], [8.861, 3.471, 2.751], [7.894, 9.872, 13.367], [5.074, 10.05, 11.064], [8.205, 8.733, 6.603], [0.063, 0.914, 4.302], [10.778, 4.726, 8.988], [11.023, 13.554, 11.995], [7.435, 11.993, 5.2], [12.571, 2.228, 7.24]], "Se": [[2.213, 10.104, 6.935], [6.724, 3.365, 1.721], [8.641, 5.73, 8.639], [1.433, 7.912, 6.26], [11.852, 5.116, 11.09], [9.156, 13.708, 10.502], [8.793, 3.635, 5.144], [4.284, 4.061, 13.082], [7.812, 3.552, 11.858], [3.706, 8.371, 10.056], [5.137, 6.609, 6.306], [7.237, 1.29, 7.764], [8.85, 7.512, 4.687], [12.392, 8.396, 3.649], [10.547, 12.678, 0.29], [9.592, 5.577, 1.92], [3.292, 0.742, 7.852], [2.876, 5.727, 3.684], [8.705, 0.015, 4.506], [0.689, 5.336, 4.508], [12.709, 12.283, 10.9], [1.276, 10.844, 2.335], [3.326, 11.547, 11.632], [5.991, 7.188, 2.112], [2.136, 1.978, 3.826], [0.278, 12.983, 5.827], [5.283, 12.257, 6.198], [0.064, 11.476, 12.771], [12.361, 1.649, 12.118], [1.819, 2.02, 10.884], [0.48, 9.254, 12.159], [13.519, 0.143, 7.879], [3.07, 9.37, 2.055], [13.146, 9.668, 1.859], [3.118, 0.573, 0.352], [7.04, 12.12, 13.263], [5.881, 8.686, 7.167], [6.551, 11.263, 9.608], [9.527, 7.911, 8.404], [9.463, 10.064, 11.61], [4.782, 3.922, 9.421], [8.945, 0.448, 0.706], [12.1, 2.269, 4.931], [0.801, 10.379, 8.778], [0.104, 4.023, 7.942], [5.434, 1.912, 4.864], [13.553, 0.161, 2.088], [12.371, 5.687, 7.486], [7.399, 5.799, 12.479], [10.55, 2.42, 8.486], [5.36, 0.93, 11.154], [9.002, 10.964, 6.632], [0.999, 3.349, 0.437], [4.126, 9.379, 4.157], [5.904, 8.7, 12.852], [12.982, 6.207, 3.022], [7.115, 10.922, 3.085], [10.44, 1.94, 1.88], [9.282, 8.859, 1.118], [11.122, 3.581, 12.691]], "Si": [[3.348, 7.437, 5.12], [5.62, 3.193, 11.43], [2.648, 2.467, 12.996], [3.814, 1.883, 9.754], [1.515, 1.495, 1.685], [8.08, 11.835, 11.214], [5.302, 0.619, 6.741], [2.105, 9.888, 10.625], [7.608, 1.736, 5.542]]}}, "run_times": ["a learned potential's quench at 0.5 K/ps in LAMMPS, 4 melts to a run, 4 runs (400 atoms): 5,060 to 5,116 s each on 4 vCPUs (AMD EPYC).", "a learned potential's quench of 6 small cells in LAMMPS (80 atoms): 242 s on 4 vCPUs (AMD EPYC).", "r²SCAN-D3 relaxation, 6 runs (80 atoms): 177 to 484 s each on 16 vCPUs (AMD EPYC, Intel Xeon).", "r²SCAN-D3 single point, 6 runs (80 atoms): 11 to 23 s each on 16 vCPUs (AMD EPYC, Intel Xeon).", "HSE06 single point, 6 runs (80 atoms): 39 to 93 s each on 16 vCPUs (AMD EPYC, Intel Xeon)."]}